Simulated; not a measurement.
{"series": "A film of polar (Pca2₁) Hf₀.₅Zr₀.₅O₂ (111), 6 cation planes thick, at the polar bulk's lattice, between two like electrodes, polarised upwards, with one O vacancy just under cation plane 2 (by its place in the cubic fluorite), on a site that is threefold in the bulk", "what_changes": "both electrodes", "about": "These values are gathered from the members' own records, and the series may have further members that aren't given here. A pair of members is compared in the methods that have both. The methods disagree on it if two put it in opposite orders, each by more than any stated margin, and it's otherwise too close to tell if one is within that margin. Signs are counted likewise. A percentage is null where the mean size is within the margin. Agreement between methods doesn't show that they're right.", "quantities": [{"quantity": "the energy to make the defect, in eV, against half of O₂", "methods_and_checks": ["Each is a shorted, periodic stack at 0 K, relaxed in r²SCAN+rVV10 in VASP from one domain, with interfaces that the learned potential PET-MAD proposed. The other methods are single points on that structure. The electrodes are strained onto the film, by amounts and in cells that can differ between members. An alloy is one ordered arrangement. A stack with an electrode of pure Fe, Co or Ni has collinear spin, and any other has no spin, even if it's magnetic. A defect can trade electrons with the electrodes, and a charged one is then a sheet of charge, which can cost more than a dilute one would. These energies have no measured values to be checked against. Faces of nearly the same energy can have very different barriers, and the search can miss a lower one. Between HfO₂, Hf₀.₅Zr₀.₅O₂ and ZrO₂ on one electrode, beyond the usual shift between those films, 30% of the barriers differed by over 0.25 eV (14% of their mean), and the worst by 2.5 eV, which can reverse the change on switching. So such a difference may come from the face that was found, and not from the film or electrode."], "members": [{"member": "Ir(111)", "note": "There is one in 45 Å², and the emptied site is 1.7 Å above the bottom cation plane. Its cell has 45 Å², with an electrode strained by up to 2%. It has doubts on a distorted electrode, large moves of the atoms near its defect and a change in the film itself.", "r²SCAN+rVV10": 4.72, "PBEsol": 4.26, "LDA": 4.68, "RPBE": 3.85}, {"member": "Pt(111)", "note": "There is one in 45 Å², and the emptied site is 2.0 Å above the bottom cation plane. Its cell has 45 Å², with an electrode strained by up to 3%. It has doubts on a distorted electrode, large moves of the atoms near its defect and a change in the film itself.", "r²SCAN+rVV10": 4.0, "PBEsol": 3.56, "LDA": 3.93, "RPBE": 3.32}, {"member": "Rh(111)", "note": "There is one in 45 Å², and the emptied site is 1.9 Å above the bottom cation plane. Its cell has 45 Å², with an electrode strained by up to 3%. It has doubts on a distorted electrode, large moves of the atoms near its defect and a change in the film itself.", "r²SCAN+rVV10": 4.7, "PBEsol": 4.19, "LDA": 4.62, "RPBE": 3.73}, {"member": "Ru(0001)", "note": "There is one in 45 Å², and the emptied site is 1.7 Å above the bottom cation plane. Its cell has 45 Å², with an electrode strained by up to 3%. It has doubts on a distorted electrode, large moves of the atoms near its defect and a change in the film itself.", "r²SCAN+rVV10": 5.25, "PBEsol": 4.78, "LDA": 5.22, "RPBE": 4.31}], "agreement": {"margin": 0.05, "all methods": {"on_each_member's_sign": {"agree": 4, "disagree": 0}, "on_each_pair's_order": {"agree": 5, "disagree": 0, "too_close_to_tell": 1}}, "PBEsol against r²SCAN+rVV10": {"on_each_member's_sign": {"agree": 4, "disagree": 0}, "on_each_pair's_order": {"agree": 5, "disagree": 0, "too_close_to_tell": 1}, "mean_difference": -0.47, "mean_absolute_difference_as_percent_of_the_mean_size": 10.1, "mean_absolute_difference_in_changes_between_members_as_percent_of_their_mean_size": 5.8}, "LDA against r²SCAN+rVV10": {"on_each_member's_sign": {"agree": 4, "disagree": 0}, "on_each_pair's_order": {"agree": 5, "disagree": 0, "too_close_to_tell": 1}, "mean_difference": -0.055, "mean_absolute_difference_as_percent_of_the_mean_size": 1.2, "mean_absolute_difference_in_changes_between_members_as_percent_of_their_mean_size": 4.8}, "RPBE against r²SCAN+rVV10": {"on_each_member's_sign": {"agree": 4, "disagree": 0}, "on_each_pair's_order": {"agree": 5, "disagree": 0, "too_close_to_tell": 1}, "mean_difference": -0.865, "mean_absolute_difference_as_percent_of_the_mean_size": 18.5, "mean_absolute_difference_in_changes_between_members_as_percent_of_their_mean_size": 24.9}}}]}